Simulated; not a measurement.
{"formula": "CrAsS", "space_group": "P2_13", "property": "magnetic ground state among collinear orders", "method": {"name": "r²SCAN", "program": "dft", "known_error": "On insulators without a U in our tests, it told rightly whether a magnet has a net moment or is an antiferromagnet in 124 of 135, missed measured ordered moments by 0.4 μB on average, and gave an order to 9 of 22 that really have none. Its competing phases and elements may have used one too. Put on one zero, their energies agreed within 0.13 meV per atom in nine of ten, but about one magnetic run in fifty ended in another state."}, "notes": ["The moments are spins alone, and a site's is that within a sphere whose radius is about 0.4 of its atom's shortest bond."], "caution": "Some of these results are doubtful; see the notes after them.", "values": {"magnetic_order": "ferromagnetic", "kind_of_order_is_decided_in_this_method": true, "net_moment_μB_per_formula_unit": 3.0, "magnetisation_T": 0.66, "site_moments_μB": {"Cr": 2.86, "As": -0.11, "S": -0.05}, "list_of_orders": [{"order": "parallel spins", "energy_meV_per_magnetic_atom": 0}, {"order": "spins opposed in 1/4 of the Cr–Cr pairs at 4.14 Å and 1/4 at 4.28 Å", "energy_meV_per_magnetic_atom": 38}, {"order": "spins opposed in 1/3 of the Cr–Cr pairs at 4.14 Å and 1/3 at 4.28 Å", "energy_meV_per_magnetic_atom": 47}, {"order": "spins opposed in 2/3 of the Cr–Cr pairs at 4.14 Å and 1/3 at 4.28 Å", "energy_meV_per_magnetic_atom": 66}]}, "structure": {"cell": {"a": 5.951}, "sites": [["Cr", "4a", 0.2578, 0.2578, 0.2578], ["As", "4a", 0.6357, 0.6357, 0.6357], ["S", "4a", 0.8582, 0.8582, 0.8582]], "relaxed_in": "r²SCAN", "starting_structure": "a guess, made by putting other elements into a known structure and scaling its cell"}, "ground_state": {"method": "r²SCAN", "program": "dft", "energy_above_hull_meV_per_atom": 70}, "notes_on_the_results": {"notes": ["By their coarse meshes of k-points, the list's energies can be several meV off.", "This is the lowest state found from ten collinear starts. The list's distances and energies, per Cr, are from rougher runs with fewer k-points, on the structure relaxed from parallel spins. With the two compared states relaxed and with the full k-points, the best other state of short period (spins opposed in 2/3 of the pairs at 4.14 Å and 2/3 at 4.28 Å) lies 91 meV per Cr higher. An order that turns over less often, as with two layers up and two down, or unevenly, as with one spin in four, lies closer to parallel spins, at +37 meV per Cr with the full k-points, but isn't counted as the best other state. At least one more order whose period is longer than the shortest in its direction lies closer too, and isn't counted either. The list leaves out further states, from +76 up.", "Without a U, the gap in r²SCAN of a compound with moments on an open d shell can be several times too narrow."]}}